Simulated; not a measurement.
{"series": "Adsorption of ethyl compounds, EtX, on amorphous Al₂O₃ with 7.2 OH per nm²", "what_changes": "the head group X", "about": "These values are gathered from the members' own records, and the series may have further members that aren't given here. A pair of members is compared in the methods that have both. The methods disagree on it if two put it in opposite orders, each by more than any stated margin, and it's otherwise too close to tell if one is within that margin. Signs are counted likewise. A percentage is null where the mean size is within the margin. Agreement between methods doesn't show that they're right.", "quantities": [{"quantity": "adsorption energy, in eV", "methods_and_checks": ["Plane-wave PAW DFT, with one adsorbate in a periodic slab's cell. A learned potential proposed the poses, r²SCAN+rVV10 relaxed the best, and the other functionals took its lowest structure, which they relaxed again on metals and left as it was elsewhere, so another form may be lower in them. Each value is for the lowest structure found in which the adsorbate stays whole, counted from the clean slab and the free adsorbate, and is negative for binding. A member that reacted in every start, or in effect in its lowest structure, is missing. Reactions weren't searched for and no barrier was calculated, so a member with no remark on a lower product may be only metastable too. Members can also differ in their cell, as each one's coverage shows, and unlike surfaces in their slab's thickness and in how fully they're ended."], "members": [{"member": "C2H6", "note": "0.9 per nm²; no bond to the surface; counted from a metastable form of the clean slab; its class is unchecked against measurements", "r²SCAN+rVV10": -0.33, "rev-vdW-DF2": -0.28, "RPBE-D3": -0.34, "HSE06-D3": -0.35, "ωB97M-V": -0.35}, {"member": "EtNH2", "note": "0.9 per nm²; N bonded to the surface's Al at 2.03 Å; counted from a metastable form of the clean slab; its class is unchecked against measurements", "r²SCAN+rVV10": -1.48, "rev-vdW-DF2": -1.37, "RPBE-D3": -1.37, "HSE06-D3": -1.44, "ωB97M-V": -1.49}, {"member": "EtOH", "note": "0.9 per nm²; O bonded to the surface's Al at 1.97 Å; counted from a metastable form of the clean slab; its class is unchecked against measurements", "r²SCAN+rVV10": -1.16, "rev-vdW-DF2": -1.03, "RPBE-D3": -0.97, "HSE06-D3": -1.08, "ωB97M-V": -1.18}, {"member": "EtSH", "note": "0.9 per nm²; S bonded to the surface's Al at 2.56 Å; counted from a metastable form of the clean slab; its class is unchecked against measurements", "r²SCAN+rVV10": -0.85, "rev-vdW-DF2": -0.77, "RPBE-D3": -0.8, "HSE06-D3": -0.89, "ωB97M-V": -0.86}, {"member": "EtCOOH", "note": "0.9 per nm²; O bonded to the surface's Al at 1.90 Å, hydrogen-bonded; counted from a metastable form of the clean slab; its class is unchecked against measurements", "r²SCAN+rVV10": -1.48, "rev-vdW-DF2": -1.33, "RPBE-D3": -1.18, "HSE06-D3": -1.41, "ωB97M-V": -1.42}, {"member": "EtI", "note": "0.9 per nm²; I partly bonded to the surface's Al at 3.19 Å; counted from a metastable form of the clean slab; its class is unchecked against measurements", "r²SCAN+rVV10": -0.65, "rev-vdW-DF2": -0.59, "RPBE-D3": -0.67, "HSE06-D3": -0.77, "ωB97M-V": -0.7}], "agreement": {"margin": 0.05, "all methods": {"on_each_member's_sign": {"agree": 6, "disagree": 0}, "on_each_pair's_order": {"agree": 14, "disagree": 0, "too_close_to_tell": 1}}, "rev-vdW-DF2 against r²SCAN+rVV10": {"on_each_member's_sign": {"agree": 6, "disagree": 0}, "on_each_pair's_order": {"agree": 14, "disagree": 0, "too_close_to_tell": 1}, "mean_difference": 0.0967, "mean_absolute_difference_as_percent_of_the_mean_size": 9.7, "mean_absolute_difference_in_changes_between_members_as_percent_of_their_mean_size": 8.7}, "RPBE-D3 against r²SCAN+rVV10": {"on_each_member's_sign": {"agree": 6, "disagree": 0}, "on_each_pair's_order": {"agree": 14, "disagree": 0, "too_close_to_tell": 1}, "mean_difference": 0.103, "mean_absolute_difference_as_percent_of_the_mean_size": 11.4, "mean_absolute_difference_in_changes_between_members_as_percent_of_their_mean_size": 26.4}, "HSE06-D3 against r²SCAN+rVV10": {"on_each_member's_sign": {"agree": 6, "disagree": 0}, "on_each_pair's_order": {"agree": 14, "disagree": 0, "too_close_to_tell": 1}, "mean_difference": 0.00167, "mean_absolute_difference_as_percent_of_the_mean_size": 6.2, "mean_absolute_difference_in_changes_between_members_as_percent_of_their_mean_size": 16.3}, "ωB97M-V against r²SCAN+rVV10": {"on_each_member's_sign": {"agree": 6, "disagree": 0}, "on_each_pair's_order": {"agree": 14, "disagree": 0, "too_close_to_tell": 1}, "mean_difference": -0.00833, "mean_absolute_difference_as_percent_of_the_mean_size": 2.9, "mean_absolute_difference_in_changes_between_members_as_percent_of_their_mean_size": 6.9}}}]}